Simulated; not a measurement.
{"series": "Competing phases: perovskite BaTiO₃ with 2 M for Ba and 2 Ta for Ti in 8 formula units, with its cations in a quasi-random order, stress-free", "what_changes": "M", "about": "These values are gathered from the members' own records, and the series may have further members that aren't given here. A pair of members is compared in the methods that have both. The methods disagree on it if two put it in opposite orders, each by more than any stated margin, and it's otherwise too close to tell if one is within that margin. Signs are counted likewise. A percentage is null where the mean size is within the margin. Agreement between methods doesn't show that they're right.", "quantities": [{"quantity": "its energy over the compounds into which it could split, in meV per formula unit", "methods_and_checks": ["DFT in VASP at 0 K, in small ordered cells, from structures that the learned potential PET-MAD proposed. Each functional has its own relaxations, but for HSE06, which is on the r²SCAN+rVV10 structures. For such cells it has no check against measurements. A doped cell is one arrangement in one shape of cell, either of which can decide the sign of a change."], "members": [{"member": "K", "note": "As the cell repeats, its added K and Ta atoms form endless rows of sites under 4 Å apart.", "r²SCAN+rVV10": 46.4, "PBEsol": 38.9, "LDA": 49.9, "HSE06": 36.1}, {"member": "Na", "note": "As the cell repeats, its added Na and Ta atoms form endless rows of sites under 4 Å apart.", "r²SCAN+rVV10": 100.1, "PBEsol": 66.8, "LDA": 87.6, "HSE06": 67.7}], "agreement": {"margin": 1.5, "all methods": {"on_each_member's_sign": {"agree": 2, "disagree": 0}, "on_each_pair's_order": {"agree": 1, "disagree": 0}}, "PBEsol against r²SCAN+rVV10": {"on_each_member's_sign": {"agree": 2, "disagree": 0}, "on_each_pair's_order": {"agree": 1, "disagree": 0}, "mean_difference": -20.4, "mean_absolute_difference_as_percent_of_the_mean_size": 27.8, "mean_absolute_difference_in_changes_between_members_as_percent_of_their_mean_size": 48.0}, "LDA against r²SCAN+rVV10": {"on_each_member's_sign": {"agree": 2, "disagree": 0}, "on_each_pair's_order": {"agree": 1, "disagree": 0}, "mean_difference": -4.5, "mean_absolute_difference_as_percent_of_the_mean_size": 10.9, "mean_absolute_difference_in_changes_between_members_as_percent_of_their_mean_size": 29.8}, "HSE06 against r²SCAN+rVV10": {"on_each_member's_sign": {"agree": 2, "disagree": 0}, "on_each_pair's_order": {"agree": 1, "disagree": 0}, "mean_difference": -21.3, "mean_absolute_difference_as_percent_of_the_mean_size": 29.1, "mean_absolute_difference_in_changes_between_members_as_percent_of_their_mean_size": 41.2}}}]}